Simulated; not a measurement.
{"series": "Al3Sc (L12) with any excess held in solution", "what_changes": "the composition", "about": "These values are gathered from the members' own records, and the series may have further members that aren't given here. A pair of members is compared in the methods that have both. The methods disagree on it if two put it in opposite orders, each by more than any stated margin, and it's otherwise too close to tell if one is within that margin. Signs are counted likewise. A percentage is null where the mean size is within the margin. Agreement between methods doesn't show that they're right.", "quantities": [{"quantity": "the activation energy for carrying Al through the bulk, in the direction where it's least, in eV", "methods_and_checks": ["Plane-wave DFT, on the structures of each member's meta-GGA, which began from a learned potential's search. PBEsol and RPBE are single points. An activation energy is the slope of the net transport's Arrhenius plot at 300 °C, with dilute defects in equilibrium, and includes their formation. In a compound a tracer's can be lower. This method missed its lab check. The main method differed from the measured values of 12 energies of vacancies' formation and migration by 12% on average; 5 elements' activation energies of self-diffusion by 3% on average; 5 elements' diffusion coefficients at high temperatures by a factor of 6.9 on average (all too low); 7 tracers' activation energies in compounds by 27% on average (5 too high); and 4 tracers' diffusion coefficients in compounds by a factor of 110 on average (all too low). Those are in Al, Co, Cu, Mo, MoSi2, Ni2Si, Ni3Al, NiAl, TiAl and W, and we found no firm value for Ru, Rh or Ir. Only the compounds' tracers were outside our limits. Compounds were taken as exactly stoichiometric, though a slight excess of one element can move their energies by more than these misses."], "members": [{"member": "0.2 at.% more Sc", "r²SCAN": 1.87, "PBEsol": 1.85, "RPBE": 1.6}, {"member": "stoichiometric", "r²SCAN": 2.32, "PBEsol": 2.27, "RPBE": 1.98}, {"member": "0.2 at.% more Al", "note": "For the Al interstitial: A route's highest point is one of its forms, since no barrier beyond that was resolved. A limiting hop's elastic band was stopped when it had nearly converged, or the program doubted it.", "r²SCAN": 2.74, "PBEsol": 2.7, "RPBE": 2.36}], "agreement": {"margin": 0.05, "all methods": {"on_each_member's_sign": {"agree": 3, "disagree": 0}, "on_each_pair's_order": {"agree": 3, "disagree": 0}}, "PBEsol against r²SCAN": {"on_each_member's_sign": {"agree": 3, "disagree": 0}, "on_each_pair's_order": {"agree": 3, "disagree": 0}, "mean_difference": -0.0367, "mean_absolute_difference_as_percent_of_the_mean_size": 1.6, "mean_absolute_difference_in_changes_between_members_as_percent_of_their_mean_size": 3.4}, "RPBE against r²SCAN": {"on_each_member's_sign": {"agree": 3, "disagree": 0}, "on_each_pair's_order": {"agree": 3, "disagree": 0}, "mean_difference": -0.33, "mean_absolute_difference_as_percent_of_the_mean_size": 14.3, "mean_absolute_difference_in_changes_between_members_as_percent_of_their_mean_size": 12.6}}}, {"quantity": "the activation energy for carrying Sc through the bulk, in the direction where it's least, in eV", "methods_and_checks": ["Plane-wave DFT, on the structures of each member's meta-GGA, which began from a learned potential's search. PBEsol and RPBE are single points. An activation energy is the slope of the net transport's Arrhenius plot at 300 °C, with dilute defects in equilibrium, and includes their formation. In a compound a tracer's can be lower. This method missed its lab check. The main method differed from the measured values of 12 energies of vacancies' formation and migration by 12% on average; 5 elements' activation energies of self-diffusion by 3% on average; 5 elements' diffusion coefficients at high temperatures by a factor of 6.9 on average (all too low); 7 tracers' activation energies in compounds by 27% on average (5 too high); and 4 tracers' diffusion coefficients in compounds by a factor of 110 on average (all too low). Those are in Al, Co, Cu, Mo, MoSi2, Ni2Si, Ni3Al, NiAl, TiAl and W, and we found no firm value for Ru, Rh or Ir. Only the compounds' tracers were outside our limits. Compounds were taken as exactly stoichiometric, though a slight excess of one element can move their energies by more than these misses."], "members": [{"member": "0.2 at.% more Sc", "r²SCAN": 1.94, "PBEsol": 1.91, "RPBE": 1.68}, {"member": "stoichiometric", "r²SCAN": 4.15, "PBEsol": 3.97, "RPBE": 3.58}, {"member": "0.2 at.% more Al", "note": "For the Al interstitial: A route's highest point is one of its forms, since no barrier beyond that was resolved. A limiting hop's elastic band was stopped when it had nearly converged, or the program doubted it.", "r²SCAN": 3.6, "PBEsol": 3.39, "RPBE": 3.15}], "agreement": {"margin": 0.05, "all methods": {"on_each_member's_sign": {"agree": 3, "disagree": 0}, "on_each_pair's_order": {"agree": 3, "disagree": 0}}, "PBEsol against r²SCAN": {"on_each_member's_sign": {"agree": 3, "disagree": 0}, "on_each_pair's_order": {"agree": 3, "disagree": 0}, "mean_difference": -0.14, "mean_absolute_difference_as_percent_of_the_mean_size": 4.3, "mean_absolute_difference_in_changes_between_members_as_percent_of_their_mean_size": 8.1}, "RPBE against r²SCAN": {"on_each_member's_sign": {"agree": 3, "disagree": 0}, "on_each_pair's_order": {"agree": 3, "disagree": 0}, "mean_difference": -0.427, "mean_absolute_difference_as_percent_of_the_mean_size": 13.2, "mean_absolute_difference_in_changes_between_members_as_percent_of_their_mean_size": 14.0}}}, {"quantity": "the activation energy for carrying whole formula units through the bulk, in the direction where it's least, in eV", "methods_and_checks": ["Plane-wave DFT, on the structures of each member's meta-GGA, which began from a learned potential's search. PBEsol and RPBE are single points. An activation energy is the slope of the net transport's Arrhenius plot at 300 °C, with dilute defects in equilibrium, and includes their formation. In a compound a tracer's can be lower. This method missed its lab check. The main method differed from the measured values of 12 energies of vacancies' formation and migration by 12% on average; 5 elements' activation energies of self-diffusion by 3% on average; 5 elements' diffusion coefficients at high temperatures by a factor of 6.9 on average (all too low); 7 tracers' activation energies in compounds by 27% on average (5 too high); and 4 tracers' diffusion coefficients in compounds by a factor of 110 on average (all too low). Those are in Al, Co, Cu, Mo, MoSi2, Ni2Si, Ni3Al, NiAl, TiAl and W, and we found no firm value for Ru, Rh or Ir. Only the compounds' tracers were outside our limits. Compounds were taken as exactly stoichiometric, though a slight excess of one element can move their energies by more than these misses."], "members": [{"member": "0.2 at.% more Sc", "r²SCAN": 1.93, "PBEsol": 1.91, "RPBE": 1.68}, {"member": "stoichiometric", "r²SCAN": 4.15, "PBEsol": 3.97, "RPBE": 3.58}, {"member": "0.2 at.% more Al", "note": "For the Al interstitial: A route's highest point is one of its forms, since no barrier beyond that was resolved. A limiting hop's elastic band was stopped when it had nearly converged, or the program doubted it.", "r²SCAN": 3.6, "PBEsol": 3.39, "RPBE": 3.15}], "agreement": {"margin": 0.05, "all methods": {"on_each_member's_sign": {"agree": 3, "disagree": 0}, "on_each_pair's_order": {"agree": 3, "disagree": 0}}, "PBEsol against r²SCAN": {"on_each_member's_sign": {"agree": 3, "disagree": 0}, "on_each_pair's_order": {"agree": 3, "disagree": 0}, "mean_difference": -0.137, "mean_absolute_difference_as_percent_of_the_mean_size": 4.2, "mean_absolute_difference_in_changes_between_members_as_percent_of_their_mean_size": 8.6}, "RPBE against r²SCAN": {"on_each_member's_sign": {"agree": 3, "disagree": 0}, "on_each_pair's_order": {"agree": 3, "disagree": 0}, "mean_difference": -0.423, "mean_absolute_difference_as_percent_of_the_mean_size": 13.1, "mean_absolute_difference_in_changes_between_members_as_percent_of_their_mean_size": 14.4}}}]}